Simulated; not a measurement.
{"property": "local vibrational modes of a defect", "host": "SiGe, ordered as zinc blende (the real alloy is random)", "formula": "SiGe", "defect": "B on a site of Si paired with a vacancy of Si", "symbol": "B_Si–v_Si", "charge": "0", "space_group_of_the_host": "F-43m", "series": ["Local modes of B on a site of Si paired with another defect, in SiGe, ordered as zinc blende (the real alloy is random)", "Local modes of B_Si–v_Si in SiGe, ordered as zinc blende (the real alloy is random), by charge", "Local modes of B_Si–v_Si(0) across hosts"], "method": "Every value is calculated by DFT, and not measured, in the plane-wave PAW program VASP 6.6.1, and is in the meta-GGA r²SCAN unless it's under another method's name. The cell has 64 sites, on the lattice of r²SCAN in our DFT code, with a shifted 2×2×2 k-mesh, a cutoff of 500 eV and the PAW files B_GW, Ge_d and Si. Each run began with a rough one in PBEsol. The form and spin that it starts from were the lowest at this charge in HSE06, in a search of many sites, shapes and spins in our DFT code, on an earlier build, in which this charge is stable for some Fermi levels. That leaves out states whose carrier spreads into the host's bands. Such a search misses a lower form in about 4% of cases. r²SCAN relaxed that start, and moved the light atom (B#1) by ±0.02 Å along three axes. The other force constants began as the perfect supercell's in r²SCAN, with guessed springs for new bonds. Those that a local mode needs were then calculated, by further moves along it, until at least 95% of it lay along calculated moves. That analysis is by our own code. To compare methods, the GGAs PBEsol and RPBE were each set to relax the defect in that cell, and to move it there along the highest of those modes, up to three (only the highest of a degenerate set), allowing for a small change in their shape. All keep that one lattice. Each method's own would change its values. There is no dispersion term, spin–orbit coupling, temperature or zero-point expansion of the lattice.", "lab_check": "For modes of heavier atoms, r²SCAN passed a check against 45 measured lines in semiconductors, with none in an oxide. It found no mode for one. Its harmonic values of the rest were 2.0% off on average and 9% at worst, and its changes between defects in one host were 8% off, with the right sign in 269 of the 270 that were over 3%. HSE06 was about 2% off, and PBEsol and RPBE 3 to 4% too low. Over both H and heavier atoms, 45 isotope shifts were 4.6% off. Most of the measured lines were read in abstracts, reviews and tables, and no mode in a gap of the host's bands was among them.", "known_error": "No larger cell was tried in this host. In silicon, a cell of this size with this k-mesh mostly gave wavenumbers up to 3% lower than one of 216 sites, and another structure for H beside Pt or Ag. Harder PAW files at 950 eV changed 115 defects' modes by 0.5% on average and 7% at most. Moving every atom changed three defects' by at most 0.2%. A mode near a band's edge can count as local in one cell and not in another, and one can be missed if it's weakly localised, above all in a gap, or if it lies mostly on a displaced neighbour. Under 1,000 cm⁻¹ HSE06's values, which come from its forces, are now and then rough. ", "definitions": "A local mode here lies outside the perfect crystal's phonon bands (over 1% above their top, or in a gap and 2.5% clear of them), and has at least 30% of its kinetic energy on the light atoms and their neighbours. The defect's other atoms may have modes of their own, which are given apart, and only where they were calculated and lie over 2% above the bands. The point group is that of the atoms within about 3 Å of the defect, to 0.05 Å. Modes that it makes degenerate are given as one, at their mean, since the cell's shape and its k-points can split them, and can lower the point group too. Wavenumbers are harmonic unless they're called anharmonic, and are for each element's commonest isotope. Whether a mode shows in infrared absorption or Raman scattering isn't calculated. A light atom's force constants and own wavenumbers are with every other atom held, along its three principal axes, and aren't lines of a spectrum. Its quartiles are those of the wavenumbers among which its kinetic energy along that axis is shared once all atoms move. Inside the host's bands these are rough, since they rest mostly on the perfect crystal's force constants, and are no sharp lines. A small v is a vacancy.", "notes": ["The perfect host's force constants were calculated with the PAW file Ge_d_GW in place of Ge_d.", "Its unpaired electrons lie otherwise than in the search.", "A light atom's bond is 0.9% off that of the search, whose cell had 216 sites, so this cell may be too small for it.", "In a cell of 64 sites with one k-point its structure, its electrons or its highest mode changed, so the methods aren't compared there, and HSE06 wasn't run.", "Its values may then still depend on the cell's size and the k-points."], "structure_in_r²SCAN": {"shape": "One B lies on a 4-fold site of Si, with 4 Ge at 2.10 to 2.18 Å. A 4-fold site of Si is empty, 3.95 Å from the B.", "point_group": "Cs", "atoms_Å": {"B#1": "0.000 0.000 0.000", "Ge#2": "1.121 -1.121 1.375", "Ge#3": "1.266 1.237 -1.210", "Ge#4": "-1.237 -1.266 -1.210", "Ge#5": "-1.234 1.234 1.311"}, "largest_force_left_eV/Å": 0.004}, "electrons_in_r²SCAN": {"net_spin_μB": 1, "moments_in_the_atoms'_spheres_μB": {"Ge#2": 0.1}, "least_gap_within_one_spin_at_the_k_point_eV": 0.28, "energies_of_other_net_spins_above_it_unrelaxed_eV": {"3 μB": 0.7}}, "top_of_the_host's_phonon_bands_in_r²SCAN": "416 cm⁻¹, from the force constants of a perfect cell of 216 sites.", "local_modes": [{"r²SCAN_wavenumber_cm⁻¹": 568, "degeneracy": 1, "lies": "37% above the host's phonon bands", "shares_of_its_kinetic_energy": {"B#1": 0.93, "Ge#2": 0.04}, "moves_for_a_longest_of_1": {"B#1": "-0.27 0.27 -0.92", "Ge#2": "0.04 -0.04 0.06"}, "changes_of_bonds_with_those_moves": {"B#1–Ge#2": 0.98, "B#1–Ge#4": -0.56, "B#1–Ge#3": -0.56, "B#1–Ge#5": 0.27}, "direction_of_B#1's_move": "23° from a ⟨100⟩ direction", "isotopes_in_r²SCAN": [{"change": "¹⁰B in place of ¹¹B at B#1", "wavenumber_cm⁻¹": 594, "shift_cm⁻¹": 25.6}], "by_method_cm⁻¹": {"r²SCAN": 568, "PBEsol": 563, "RPBE": 562}, "methods'_range_as_%_of_their_mean": 1.1}, {"r²SCAN_wavenumber_cm⁻¹": 554, "degeneracy": 1, "lies": "33% above the host's phonon bands", "shares_of_its_kinetic_energy": {"B#1": 0.93, "Ge#3": 0.03, "Ge#4": 0.03}, "moves_for_a_longest_of_1": {"B#1": "-0.71 -0.71 0.00", "Ge#3": "0.04 0.04 -0.03", "Ge#4": "0.04 0.04 0.03"}, "changes_of_bonds_with_those_moves": {"B#1–Ge#4": -0.89, "B#1–Ge#3": 0.89}, "direction_of_B#1's_move": "0° from a ⟨110⟩ direction", "isotopes_in_r²SCAN": [{"change": "¹⁰B in place of ¹¹B at B#1", "wavenumber_cm⁻¹": 579, "shift_cm⁻¹": 25.0}], "by_method_cm⁻¹": {"r²SCAN": 554, "PBEsol": 553, "RPBE": 558}, "methods'_range_as_%_of_their_mean": 1.0}, {"r²SCAN_wavenumber_cm⁻¹": 486, "degeneracy": 1, "lies": "17% above the host's phonon bands", "motion": "It mainly stretches Ge#5–B#1.", "shares_of_its_kinetic_energy": {"B#1": 0.9, "Ge#5": 0.04}, "moves_for_a_longest_of_1": {"B#1": "0.65 -0.65 -0.39", "Ge#2": "-0.03 0.03 -0.03", "Ge#5": "-0.05 0.05 0.04"}, "changes_of_bonds_with_those_moves": {"B#1–Ge#2": -0.49, "B#1–Ge#4": -0.26, "B#1–Ge#3": -0.26, "B#1–Ge#5": 1.05}, "direction_of_B#1's_move": "12° from a ⟨111⟩ direction", "isotopes_in_r²SCAN": [{"change": "¹⁰B in place of ¹¹B at B#1", "wavenumber_cm⁻¹": 507, "shift_cm⁻¹": 21.4}], "by_method_cm⁻¹": {"r²SCAN": 486, "PBEsol": 490, "RPBE": 491}, "methods'_range_as_%_of_their_mean": 1.1}], "light_atoms_in_r²SCAN": [{"atom": "B#1", "neighbours_Å": {"Ge#2": 2.099, "Ge#4": 2.144, "Ge#3": 2.144, "Ge#5": 2.182}, "principal_axes": [{"axis": "-0.27 0.27 -0.93", "force_constant_eV/Å²": 12.2, "own_wavenumber_cm⁻¹": 549, "quartiles_cm⁻¹": [570, 570, 570]}, {"axis": "0.71 0.71 0.00", "force_constant_eV/Å²": 11.6, "own_wavenumber_cm⁻¹": 536, "quartiles_cm⁻¹": [550, 550, 550]}, {"axis": "0.65 -0.65 -0.38", "force_constant_eV/Å²": 8.87, "own_wavenumber_cm⁻¹": 468, "quartiles_cm⁻¹": [490, 490, 490]}]}], "bonds_by_method_Å": {"mean from B#1 to Ge#2, Ge#4, Ge#3 and Ge#5": {"r²SCAN": 2.142, "PBEsol": 2.131, "RPBE": 2.137}}, "host_crystal": {"primitive_cell_Å": ["2.7734 -2.7734 0.0000", "-2.7734 0.0000 -2.7734", "2.7734 2.7734 0.0000"], "supercell_matrices": {"64 sites": [[2, 4, 2], [2, 0, 2], [2, 0, -2]]}}, "run_times": ["r²SCAN relaxation, force constants and local modes, in VASP, in the small cell, on a 2×2×2 k-mesh (63 atoms): 3,595 s on 32 vCPUs (Intel Xeon).", "r²SCAN relaxation and displacements, in VASP, in the small cell (63 atoms): 1,518 s on 16 vCPUs (AMD EPYC).", "PBEsol relaxation and displacements, in VASP, in the small cell, on a 2×2×2 k-mesh (63 atoms): 1,277 s on 32 vCPUs (AMD EPYC).", "RPBE relaxation and displacements, in VASP, in the small cell, on a 2×2×2 k-mesh (63 atoms): 2,082 s on 32 vCPUs (AMD EPYC).", "r²SCAN single point at another spin, in VASP, in the small cell, on a 2×2×2 k-mesh (63 atoms): 322 s on 32 vCPUs (Intel Xeon)."]}